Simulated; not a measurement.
{"material": "C2/m As₂Te₃(100) on P4/nmm LaCuOS(001)", "family": "junctions of semiconductors and insulators", "design": {"substrate": "LaCuOS", "film": "As2Te3", "fit": 1}, "method": "One abrupt interface between two stoichiometric slabs in vacuum, at 0 K, with the film strained to the substrate. Indices are on the axes of each space group's standard setting. Each crystal was relaxed beforehand in r²SCAN+rVV10 in VASP. The learned potential PET-MAD ranked its faces and endings, and with D3 chose the arrangement, and but for magnetic metals and some other magnets set the film's thinning and inner displacements and each slab's far face, which DFT holds as they are. r²SCAN+rVV10 in our DFT code (PAW, 480 eV, dipole correction) relaxed up to 6 Å on each side of the interface, and the same atoms of each slab alone, for up to three pairs of endings. The values are those of the pair with the highest work of separation less the cost of its two cuts, which is the potential's less what the bare slabs gain in DFT. Band edges are those of the unstrained bulk crystals in HSE06, plus any spin–orbit shift from r²SCAN in VASP, lined up by the atoms' potentials in each slab's middle, and followed to the interface along any field there.", "check_against_measurements": {"summary": "The valence offsets were compared with published measurements on 103 pairs, whatever face was measured, and the conduction offsets on 40, many of them derived from measured gaps. They were 0.91 and 0.93 eV off (root mean square). Half of the valence offsets were within 0.38 eV, but 19 missed by over 1 eV, and the worst by 3.9 eV. Sorted afterwards, those with a face that is said to be made neutral by a partly filled plane, or with a warning of a field, did no better than predicting no change, and those with a gap of over 6 eV were about 1.2 eV off. The work and the dipole are unchecked. About a fifth of the library was added after this comparison: most of its magnets, ordered alloys and semimetals, every crystal of over 24 atoms, and those with Pr, Nd or a noble gas.", "properties": {"valence offset": {"bar": "missed, with a mean error in a change of 0.92 eV, against a bar of 0.35 and 1.76 for predicting no change", "least_change_taken_as_resolved": "0.95 eV"}, "conduction offset": {"bar": "missed, with a mean error in a change of 0.70 eV, against a bar of 0.35 and 1.42 for predicting no change", "least_change_taken_as_resolved": "0.95 eV"}}}, "known_limit": "Our DFT code often warns that a k-mesh, which is shifted off Γ, lacks the crystal's symmetry. For 107 bulk crystals with that warning, the HSE06 gaps were within 0.1 eV of VASP's. Its effect on the slabs is untested.", "warnings": ["Spin–orbit coupling may close or invert As₂Te₃'s gap, which these edges don't allow for, so they may be out by a few tenths of an eV.", "Nothing tests how far the two crystals would react in time, or whether this interface could be grown. Other faces, endings or oxygen contents can give very different values."], "caution": "Some of these results are doubtful; see the notes after them.", "substrate": {"formula": "LaCuOS", "space_group": "P4/nmm", "lattice_lengths_A": [3.965, 3.965, 8.464], "face": "(001)", "cells_in_the_ending": 1, "outer_planes_before_relaxing": "Cu, S at 1.3 Å, La at 3.0 Å (the cut goes through a plane of Cu₂, and leaves it partly filled, with Cu)", "on_the_relaxed_bare_face": "each element's outermost atom lies at a depth of 0.0 Å for Cu, 0.8 Å for S, 2.5 Å for La and 3.8 Å for O", "hse06_gap_eV": 2.86, "r2scan_rvv10_gap_without_spin_orbit_coupling_eV": 1.91, "spin_orbit_coupling_included": true, "bare_ionisation_energy_eV": 5.01, "bare_electron_affinity_eV": 2.15}, "film": {"formula": "As2Te3", "space_group": "C2/m", "lattice_lengths_A": [14.653, 4.022, 10.022], "face": "(100)", "cells_in_the_ending": 1, "outer_planes_before_relaxing": "Te, AsTe at 1.3 Å, AsTe at 2.6 Å", "on_the_relaxed_bare_face": "each element's outermost atom lies at a depth of 0.0 Å for Te and 1.2 Å for As", "note": "The lattice lengths are the unstrained crystal's, and the bare levels the strained film's.", "hse06_gap_eV": 0.67, "r2scan_rvv10_gap_without_spin_orbit_coupling_eV": 0.57, "spin_orbit_coupling_included": true, "bare_ionisation_energy_eV": 4.85, "bare_electron_affinity_eV": 4.18}, "fit": "2 cells of As₂Te₃(100) on 5 of LaCuOS(001), with [010] along [100], in 78.6 Å² and 200 atoms; the film is strained by −1.1% and −1.4% in the plane and +1.2% along its normal", "values": {"valence_offset_eV": -0.01, "conduction_offset_eV": -2.2, "work_of_separation_J_per_m2": 0.61, "shortest_distance_across_A": 2.63, "interface_dipole_eV": -0.18, "alignment": "between types I and II, as the two valence edges are nearly level"}, "standard_errors": {"valence_offset_eV": 0.2, "conduction_offset_eV": 0.2, "interface_dipole_eV": 0.2}, "definitions": {"valence_offset_eV": "The film's valence edge less the substrate's.", "conduction_offset_eV": "The film's conduction edge less the substrate's.", "work_of_separation_J_per_m2": "The energy to part the interface into two relaxed slabs, with the film still strained.", "shortest_distance_across_A": "The shortest distance between an atom of the substrate and one of the film.", "interface_dipole_eV": "How far joining raises the film's levels against the substrate's, from where a common vacuum level puts them.", "standard_errors": "Rough allowances for tied endings, a field in a slab, charge in r²SCAN's bands or a semimetal's gap on the k-mesh. They aren't statistical, and leave out the method's own error."}, "search": ["the learned potential PET-MAD, with D3's dispersion, relaxed 32 placings, and has a work of separation of 0.71 J/m² for this one", "LaCuOS ends, before relaxing and in one cell of its face, in Cu, S at 1.3 Å, La at 3.0 Å (the cut goes through a plane of Cu₂, and leaves it partly filled, with Cu)", "As₂Te₃ ends, before relaxing and in one cell of its face, in Te, AsTe at 1.3 Å, AsTe at 2.6 Å"], "other_endings": [], "bonding": "shortest distance across 2.63 Å (Te–Cu, the film's atom first); contacts within 1.17 times their covalent radii and 0.7 Å of both atoms' shortest: Te–Cu 7.6 per nm² at 2.63–2.74 Å, As–Cu 1.3 per nm² at 2.84 Å", "structure": {"cell_A": [[3.965, 0.0, 0.0], [0.0, 19.823, 0.0], [0.0, 0.0, 69.12]], "symbols": "Cu S La O O La S Cu Cu S La O O La S Cu Cu S La O O La S Cu Cu S La O O La S Cu Cu S La O O La S Cu Cu S La O O La S Cu Cu S La O O La S Cu Cu S La O O La S Cu Cu S La O O La S Cu Cu S La O O La S Cu Cu S La O O La S Cu Cu S La O O La S Cu Cu S La O O La S Cu Cu S La O O La S Cu Cu S La O O La S Cu Te As Te As Te Te As Te As Te Te As Te As Te Te As Te As Te Te As Te As Te Te As Te As Te Te As Te As Te Te As Te As Te Te As Te As Te Te As Te As Te Te As Te As Te Te As Te As Te Te As Te As Te Te As Te As Te Te As Te As Te Te As Te As Te", "substrate_atoms": 120, "positions_from_the_learned_potential_A": [[3.96, 19.81, 7.29], [0.0, 1.97, 8.08], [1.98, 0.0, 9.83], [0.0, 0.0, 11.07], [1.98, 1.98, 11.09], [0.0, 1.98, 12.35], [1.98, 0.0, 13.94], [0.0, 0.0, 15.29], [1.98, 1.98, 15.29], [0.0, 1.98, 16.64], [1.98, 0.0, 18.25], [0.0, 0.0, 19.52], [1.98, 1.98, 19.52], [0.0, 1.98, 20.79], [1.98, 0.0, 22.4], [0.0, 0.0, 23.75], [1.98, 1.98, 23.75], [0.0, 1.98, 25.1], [1.98, 0.02, 26.75], [0.0, 0.03, 27.97], [1.98, 2.0, 28.04], [0.0, 1.99, 29.3], [1.99, 19.75, 30.78], [1.99, 1.95, 31.91], [3.96, 3.95, 7.29], [0.0, 5.94, 8.08], [1.98, 3.97, 9.83], [0.0, 3.96, 11.07], [1.98, 5.95, 11.09], [0.0, 5.95, 12.35], [1.98, 3.96, 13.94], [0.0, 3.96, 15.29], [1.98, 5.95, 15.29], [0.0, 5.95, 16.64], [1.98, 3.96, 18.25], [0.0, 3.96, 19.52], [1.98, 5.95, 19.52], [0.0, 5.95, 20.79], [1.98, 3.96, 22.4], [0.0, 3.96, 23.75], [1.98, 5.95, 23.75], [0.0, 5.95, 25.1], [1.98, 3.97, 26.78], [0.0, 3.97, 28.02], [1.98, 5.94, 28.05], [3.96, 5.95, 29.33], [1.98, 4.02, 31.09], [1.98, 6.01, 32.1], [3.96, 7.92, 7.29], [0.0, 9.9, 8.08], [1.98, 7.93, 9.83], [0.0, 7.93, 11.07], [1.98, 9.91, 11.09], [0.0, 9.91, 12.35], [1.98, 7.93, 13.94], [0.0, 7.93, 15.29], [1.98, 9.91, 15.29], [0.0, 9.91, 16.64], [1.98, 7.93, 18.25], [0.0, 7.93, 19.52], [1.98, 9.91, 19.52], [0.0, 9.91, 20.79], [1.98, 7.93, 22.4], [0.0, 7.93, 23.75], [1.98, 9.91, 23.75], [0.0, 9.91, 25.1], [1.98, 7.9, 26.76], [0.0, 7.92, 27.99], [1.98, 9.9, 27.98], [0.0, 9.91, 29.23], [1.98, 7.92, 30.9], [1.99, 9.93, 31.8], [3.96, 11.88, 7.29], [0.0, 13.87, 8.08], [1.98, 11.89, 9.83], [0.0, 11.89, 11.07], [1.98, 13.88, 11.09], [0.0, 13.88, 12.35], [1.98, 11.89, 13.94], [0.0, 11.89, 15.29], [1.98, 13.88, 15.29], [0.0, 13.88, 16.64], [1.98, 11.89, 18.25], [0.0, 11.89, 19.52], [1.98, 13.88, 19.52], [0.0, 13.88, 20.79], [1.98, 11.89, 22.4], [0.0, 11.89, 23.75], [1.98, 13.88, 23.75], [0.0, 13.88, 25.1], [1.98, 11.88, 26.69], [0.0, 11.89, 27.92], [1.98, 13.89, 27.92], [0.0, 13.88, 29.17], [1.99, 11.94, 30.79], [1.99, 13.93, 31.65], [3.96, 15.85, 7.29], [0.0, 17.83, 8.08], [1.98, 15.86, 9.83], [0.0, 15.86, 11.07], [1.98, 17.84, 11.09], [0.0, 17.84, 12.35], [1.98, 15.86, 13.94], [0.0, 15.86, 15.29], [1.98, 17.84, 15.29], [0.0, 17.84, 16.64], [1.98, 15.86, 18.25], [0.0, 15.86, 19.52], [1.98, 17.84, 19.52], [0.0, 17.84, 20.79], [1.98, 15.86, 22.4], [0.0, 15.86, 23.75], [1.98, 17.84, 23.75], [0.0, 17.84, 25.1], [1.98, 15.88, 26.69], [0.0, 15.87, 27.93], [1.98, 17.85, 27.96], [0.0, 17.84, 29.24], [1.98, 15.95, 30.93], [1.99, 17.9, 32.03], [0.01, 2.65, 61.83], [2.0, 1.24, 60.63], [2.0, 5.94, 60.38], [0.01, 4.25, 59.27], [0.02, 18.84, 58.94], [2.0, 2.37, 58.26], [2.0, 7.09, 57.89], [0.01, 5.41, 56.78], [0.02, 0.23, 56.61], [2.0, 18.69, 55.37], [2.0, 3.07, 54.38], [0.02, 1.7, 53.14], [0.01, 6.44, 52.96], [2.0, 4.77, 51.87], [2.0, 19.42, 51.57], [0.01, 2.91, 50.8], [0.02, 7.66, 50.5], [2.0, 5.99, 49.4], [2.0, 0.82, 49.22], [0.02, 19.27, 47.98], [0.02, 3.65, 47.0], [2.0, 2.29, 45.76], [1.99, 7.03, 45.58], [0.01, 5.35, 44.48], [0.02, 0.19, 44.18], [1.99, 3.49, 43.42], [2.0, 18.15, 43.11], [0.02, 6.57, 42.01], [0.02, 1.4, 41.84], [2.0, 0.04, 40.6], [2.0, 4.24, 39.61], [0.02, 2.79, 38.43], [0.01, 7.49, 38.35], [1.99, 5.89, 37.19], [2.0, 0.74, 36.95], [0.02, 4.08, 36.12], [0.02, 18.73, 35.76], [1.99, 7.02, 34.6], [1.98, 2.19, 34.69], [0.0, 0.79, 33.38], [0.01, 12.56, 61.83], [2.0, 11.15, 60.63], [2.0, 15.85, 60.38], [0.01, 14.16, 59.27], [0.02, 8.92, 58.94], [2.0, 12.28, 58.26], [2.0, 17.0, 57.89], [0.01, 15.32, 56.78], [0.02, 10.14, 56.61], [2.0, 8.78, 55.37], [2.0, 12.98, 54.38], [0.02, 11.61, 53.14], [0.01, 16.35, 52.96], [2.0, 14.68, 51.87], [2.0, 9.51, 51.57], [0.01, 12.82, 50.8], [0.02, 17.57, 50.5], [2.0, 15.9, 49.4], [2.0, 10.73, 49.22], [0.02, 9.36, 47.98], [0.02, 13.56, 47.0], [2.0, 12.2, 45.76], [1.99, 16.94, 45.58], [0.01, 15.27, 44.48], [0.02, 10.1, 44.18], [1.99, 13.41, 43.42], [2.0, 8.24, 43.11], [0.02, 16.48, 42.01], [0.02, 11.31, 41.84], [2.0, 9.95, 40.6], [2.0, 14.15, 39.61], [0.03, 12.66, 38.41], [0.02, 17.44, 38.19], [2.0, 15.77, 37.15], [2.0, 10.6, 36.9], [0.01, 13.89, 36.03], [0.01, 8.72, 35.75], [2.0, 17.1, 34.54], [1.99, 11.98, 34.66], [0.01, 10.36, 33.48]], "relaxed_positions_A": [[3.96, 19.81, 7.29], [0.0, 1.97, 8.08], [1.98, 0.0, 9.83], [0.0, 0.0, 11.07], [1.98, 1.98, 11.09], [0.0, 1.98, 12.35], [1.98, 0.0, 13.94], [0.0, 0.0, 15.29], [1.98, 1.98, 15.29], [0.0, 1.98, 16.64], [1.98, 0.0, 18.25], [0.0, 0.0, 19.52], [1.98, 1.98, 19.52], [0.0, 1.98, 20.79], [1.98, 0.0, 22.4], [0.0, 0.0, 23.75], [1.98, 1.98, 23.75], [0.0, 1.98, 25.1], [1.98, 0.01, 26.74], [0.0, 0.01, 27.98], [1.98, 1.99, 28.04], [0.0, 1.98, 29.29], [1.99, 19.74, 30.85], [1.99, 1.94, 31.91], [3.96, 3.95, 7.29], [0.0, 5.94, 8.08], [1.98, 3.97, 9.83], [0.0, 3.96, 11.07], [1.98, 5.95, 11.09], [0.0, 5.95, 12.35], [1.98, 3.96, 13.94], [0.0, 3.96, 15.29], [1.98, 5.95, 15.29], [0.0, 5.95, 16.64], [1.98, 3.96, 18.25], [0.0, 3.96, 19.52], [1.98, 5.95, 19.52], [0.0, 5.95, 20.79], [1.98, 3.96, 22.4], [0.0, 3.96, 23.75], [1.98, 5.95, 23.75], [0.0, 5.95, 25.1], [1.98, 3.97, 26.76], [0.0, 3.96, 28.03], [1.98, 5.93, 28.04], [3.97, 5.94, 29.32], [1.99, 4.02, 31.14], [1.99, 6.01, 32.12], [3.96, 7.92, 7.29], [0.0, 9.9, 8.08], [1.98, 7.93, 9.83], [0.0, 7.93, 11.07], [1.98, 9.91, 11.09], [0.0, 9.91, 12.35], [1.98, 7.93, 13.94], [0.0, 7.93, 15.29], [1.98, 9.91, 15.29], [0.0, 9.91, 16.64], [1.98, 7.93, 18.25], [0.0, 7.93, 19.52], [1.98, 9.91, 19.52], [0.0, 9.91, 20.79], [1.98, 7.93, 22.4], [0.0, 7.93, 23.75], [1.98, 9.91, 23.75], [0.0, 9.91, 25.1], [1.98, 7.9, 26.73], [0.0, 7.91, 27.98], [1.98, 9.9, 27.97], [0.0, 9.91, 29.2], [1.99, 7.89, 30.94], [1.99, 9.93, 31.75], [3.96, 11.88, 7.29], [0.0, 13.87, 8.08], [1.98, 11.89, 9.83], [0.0, 11.89, 11.07], [1.98, 13.88, 11.09], [0.0, 13.88, 12.35], [1.98, 11.89, 13.94], [0.0, 11.89, 15.29], [1.98, 13.88, 15.29], [0.0, 13.88, 16.64], [1.98, 11.89, 18.25], [0.0, 11.89, 19.52], [1.98, 13.88, 19.52], [0.0, 13.88, 20.79], [1.98, 11.89, 22.4], [0.0, 11.89, 23.75], [1.98, 13.88, 23.75], [0.0, 13.88, 25.1], [1.98, 11.89, 26.68], [0.0, 11.89, 27.93], [1.98, 13.88, 27.94], [0.0, 13.88, 29.2], [1.99, 11.95, 30.83], [1.98, 13.89, 31.76], [3.96, 15.85, 7.29], [0.0, 17.83, 8.08], [1.98, 15.86, 9.83], [0.0, 15.86, 11.07], [1.98, 17.84, 11.09], [0.0, 17.84, 12.35], [1.98, 15.86, 13.94], [0.0, 15.86, 15.29], [1.98, 17.84, 15.29], [0.0, 17.84, 16.64], [1.98, 15.86, 18.25], [0.0, 15.86, 19.52], [1.98, 17.84, 19.52], [0.0, 17.84, 20.79], [1.98, 15.86, 22.4], [0.0, 15.86, 23.75], [1.98, 17.84, 23.75], [0.0, 17.84, 25.1], [1.98, 15.87, 26.69], [0.0, 15.87, 27.95], [1.98, 17.84, 27.98], [0.0, 17.83, 29.25], [1.98, 15.89, 31.0], [1.98, 17.86, 32.02], [0.0, 2.68, 61.89], [1.99, 1.27, 60.69], [1.99, 5.97, 60.44], [0.0, 4.29, 59.32], [0.01, 18.87, 59.0], [1.99, 2.4, 58.32], [1.99, 7.12, 57.95], [0.0, 5.44, 56.84], [0.01, 0.26, 56.67], [1.99, 18.72, 55.43], [1.99, 3.1, 54.44], [0.01, 1.73, 53.2], [0.0, 6.47, 53.02], [1.98, 4.8, 51.93], [1.99, 19.46, 51.63], [0.0, 2.94, 50.86], [0.01, 7.69, 50.56], [1.99, 6.02, 49.46], [1.99, 0.85, 49.28], [0.01, 19.31, 48.04], [0.01, 3.69, 47.06], [1.99, 2.32, 45.82], [1.98, 7.06, 45.64], [0.0, 5.39, 44.54], [0.01, 0.22, 44.24], [1.98, 3.53, 43.47], [1.99, 18.19, 43.17], [0.01, 6.61, 42.07], [0.01, 1.43, 41.9], [1.99, 0.07, 40.66], [1.99, 4.27, 39.67], [0.01, 2.83, 38.48], [0.01, 7.53, 38.42], [1.99, 5.9, 37.28], [1.99, 0.77, 37.0], [0.01, 4.13, 36.19], [0.01, 18.79, 35.81], [1.99, 7.01, 34.65], [1.99, 2.18, 34.75], [0.01, 0.8, 33.42], [0.0, 12.59, 61.89], [1.99, 11.18, 60.69], [1.99, 15.88, 60.44], [0.0, 14.2, 59.32], [0.01, 8.96, 59.0], [1.99, 12.31, 58.32], [1.99, 17.04, 57.95], [0.0, 15.35, 56.84], [0.01, 10.17, 56.67], [1.99, 8.81, 55.43], [1.99, 13.01, 54.44], [0.01, 11.64, 53.2], [0.0, 16.38, 53.02], [1.98, 14.71, 51.93], [1.99, 9.54, 51.63], [0.0, 12.85, 50.86], [0.01, 17.6, 50.56], [1.99, 15.93, 49.46], [1.99, 10.76, 49.28], [0.01, 9.39, 48.04], [0.01, 13.6, 47.06], [1.99, 12.23, 45.82], [1.98, 16.97, 45.64], [0.0, 15.3, 44.54], [0.01, 10.13, 44.24], [1.98, 13.44, 43.47], [1.99, 8.27, 43.17], [0.01, 16.52, 42.07], [0.01, 11.35, 41.9], [1.99, 9.98, 40.66], [1.99, 14.18, 39.67], [0.01, 12.76, 38.43], [0.01, 17.5, 38.22], [1.99, 15.82, 37.17], [1.99, 10.56, 36.87], [0.01, 13.96, 36.08], [0.01, 8.69, 35.82], [1.99, 17.15, 34.61], [1.99, 11.83, 34.58], [0.01, 10.23, 33.46]], "largest_force_eV_per_A": 0.05}, "notes_on_the_results": {"warnings": ["LaCuOS's bare levels, and so the dipole, are those of its partly filled plane, and may be far from a real surface's. So may the line-up, where the crystals hardly bond.", "In r²SCAN's narrower gaps the two crystals' bands overlap, so charge that passes between them may make the offsets too small."]}, "run_times": ["structure search with the learned potential PET-MAD and D3 (200 atoms): 430 s on 16 vCPUs (AMD EPYC).", "r²SCAN+rVV10 potentials and edges of a bulk crystal in our DFT code, 2 runs (8 to 10 atoms): 4 to 6 s each on 16 vCPUs (AMD EPYC).", "HSE06 band edges of a bulk crystal in our DFT code, 2 runs (8 to 10 atoms): 9 to 19 s each on 16 vCPUs (AMD EPYC).", "r²SCAN+rVV10 relaxation of a slab in our DFT code, 3 runs (80 to 200 atoms): 100 to 2,041 s each on 16 vCPUs (AMD EPYC, Intel Xeon).", "r²SCAN+rVV10 single point of a slab in our DFT code (200 atoms): 676 s on 60 vCPUs (Intel Xeon).", "r²SCAN+rVV10 single point of a slab in our DFT code, 2 runs (80 to 120 atoms): 218 to 226 s each on 16 vCPUs (Intel Xeon)."]}